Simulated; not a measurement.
{"capacitor": "A film of polar (Pca2₁) Hf₀.₅Zr₀.₅O₂ (001), 8 cation planes thick, at the polar bulk's lattice, between Ti-ended TiN(111) electrodes, polarised upwards, with one added H atom between cation planes 2 and 3", "model": "It's a periodic stack at 0 K, which starts as one domain with abrupt, coherent interfaces, though the search may move their outermost anions. One slab of the electrode joins the film's top to the next image's bottom, which shorts the capacitor. The cell's area is 79.2 Å², each plane has 6 of the film's cations, and the electrodes are strained onto it. The alloy is one ordered arrangement, with the same composition in every layer, so its gap can differ from a random alloy's. Unless a change is named, the film starts stoichiometric, with each face ending in half of a plane of O, one for each outermost cation. Polarisation is counted from the cubic fluorite's, with every O kept between its two planes of cations.", "method": "Plane-wave PAW DFT in VASP 6.6.1 at 520 eV, with 2 irreducible k-points, Gaussian smearing of 0.15 eV and no spin. For each face the learned potential PET-MAD proposed structures, from a basin-hopping search of the registry and the outermost atoms' places, at one orientation of the electrode. Where it found several low ones, they were ranked by three DFT steps each, in a film of 6 cation planes whose middle was held as in the bulk. The whole stack's atoms and its third cell vector were then relaxed in r²SCAN+rVV10, with PET-MAD proposing the steps. Every other method is a single point on that structure. In that relaxed stack PET-MAD tried 24 places for the atom. After three DFT steps its best starts had 0.00 eV and 1.01 eV over the one that was relaxed in r²SCAN+rVV10, as a neutral cell. The defect repeats every 79 Å² (1.3×10¹⁴ cm⁻²), with its nearest image 5.2 Å away. A defect can trade electrons with the electrodes, and a charged one is then a sheet of charge, which can cost more than a dilute one would. The H comes from H₂ at 0 K, with no zero-point energy or correction of the molecule's binding. Where atoms took each other's sites, the defect is given where it ended. The bands' shifts are those of the electrostatic potential at the cations. A barrier is the distance from the Fermi level to the film's band edge, extrapolated to its outermost cations along the straight line of the electrostatic potential at its middle's atoms, whose slope is the field. In a polar (001) fluorite that line is fitted with a tail from each face, which falls to 31% a plane, so its field is the one that the middle would have without the faces' distortions. r²SCAN+rVV10's edges are those of a crystal that repeats the film's middle, on a Γ-centred mesh and without spin–orbit coupling. A layer's offset is null where it lacks a fifth or more of the bulk's anions.", "known_errors": "These energies have no measured values to be checked against. Faces of nearly the same energy can have very different barriers, and the search can miss a lower one. Between HfO₂, Hf₀.₅Zr₀.₅O₂ and ZrO₂ on one electrode, beyond the usual shift between those films, 30% of the barriers differed by over 0.25 eV (14% of their mean), and the worst by 2.5 eV, which can reverse the change on switching. So such a difference may come from the face that was found, and not from the film or electrode.", "numerical_checks": "The relaxation took 10 DFT points, and left a largest force of 0.056 eV/Å. A single point with spin ended with moments of up to 0.27 µB, on Ti, and an energy 0.077 eV a cell lower.", "doubts": ["Some of these results are doubtful; see the notes after them."], "the_film's_bulk": {"lattice": "stress-free", "atoms_in_its_cell": 12, "that_cell's_r²SCAN+rVV10_edges_A": [5.245, 5.035, 5.057], "angles_deg": [90.0, 90.0, 90.0], "gaps_eV": {"r²SCAN+rVV10": 4.59, "PBEsol": 4.03, "LDA": 3.97, "RPBE": 4.14, "TASK": 5.33, "HSE06": 5.75}, "the_polar_phase's_r²SCAN+rVV10_polarisation_across_the_film_uC_per_cm2": 54.7, "its_PBEsol_optical_permittivity": 5.22}, "the_electrodes": {"crystal": "rock-salt TiN", "face": "Ti-ended TiN(111)", "r²SCAN+rVV10_bulk_a_b_c_A": [4.222, 4.222, 4.222], "principal_strains_to_fit_the_film_percent": [1.4, 1.2], "atomic_planes": 7, "atoms_in_its_first_plane": {"Ti": 10}}, "energy_to_make_it_eV": {"r²SCAN+rVV10": 0.82, "PBEsol": 0.67, "LDA": 0.47, "RPBE": 0.93, "the_methods_agree_in_sign": "yes", "PBEsol_on_a_finer_k-mesh": 0.7, "r²SCAN+rVV10_with_spin": 0.85}, "without_the_defect": {"outcome": "It stays polar, with 90% of the bulk's polarisation across its middle, though at a face it became distorted.", "r²SCAN+rVV10_barriers_at_the_bottom_and_top_eV": {"for_electrons": [0.93, 0.39], "for_holes": [3.65, 4.19]}, "r²SCAN+rVV10_upward_field_MV_per_cm": -3.1}, "r²SCAN+rVV10_surroundings": {"the_moved_or_added_atom": {"height_above_the_bottom_cation_plane_A": 3.62, "its_nearest_atoms_A": "Zr 2.03; Zr 2.13; Hf 2.26; O 2.31; O 2.46; O 2.49; O 2.60; O 2.63", "Bader_charge_e": -0.61}, "electrons_that_the_electrode's_own_atoms_gain_at_the_bottom_and_top_by_Bader": [-0.95, 0.01], "cation_planes_from_the_bottom": {"height_A": [0.0, 2.53, 5.1, 7.63, 10.16, 12.69, 15.2, 17.5], "cations'_offset_above_their_layer's_anions_A": [null, 0.45, 0.37, 0.29, 0.28, 0.28, 0.19, null], "that_offset_in_the_bulk_A": [0.29, 0.29, 0.29, 0.29, 0.29, 0.29, 0.29, 0.29], "states_at_the_Fermi_level_per_eV_and_cation": [0.25, 0.034, 0.0047, 0.0012, 0.0044, 0.039, 0.089, 0.36], "cations'_mean_Bader_charge_e": [2.23, 2.65, 2.66, 2.67, 2.67, 2.63, 2.53, 1.95], "that_offset_without_the_defect_A": [null, 0.25, 0.26, 0.26, 0.26, 0.26, 0.18, null], "the_defect's_shift_of_the_bands_against_the_Fermi_level_eV": [-0.08, -0.42, -0.33, -0.25, -0.19, -0.11, -0.04, 0.0]}}, "r²SCAN+rVV10_structure": {"formula": "O96Hf24Zr24Ti40N30H1", "cell_A": [[5.245, 0.0, 0.0], [0.005, 15.105, 0.0], [0.807, -7.763, 29.908]], "only_these_atoms_are_printed": "those within 4.5 Å of the defect", "atoms_x_y_z_A": "O 3.85 6.05 -0.28; Zr 2.58 7.58 -0.12; Hf 0.18 4.87 -0.02; O 1.56 3.70 1.13; O 4.13 3.60 1.14; O 4.11 8.33 1.30; O 1.41 8.80 1.31; O 1.39 6.20 1.38; Hf 0.17 2.41 2.44; Zr 2.73 4.78 2.45; Hf 0.25 7.48 2.56; Zr 2.82 9.78 2.61; O 4.45 5.84 3.16; H 1.91 6.37 3.62; O 1.20 3.87 3.67; O 3.83 3.44 3.74; O 3.85 8.42 3.86; O 1.25 8.73 3.87; Hf 5.08 4.77 5.02; Zr 2.49 2.40 5.04; Hf 5.11 9.81 5.13; Zr 2.50 7.49 5.21; O 3.36 5.75 5.76; O 0.70 6.47 5.79; O 1.42 3.80 6.26; O 1.41 8.85 6.40; O 4.06 8.44 6.40; Zr 2.81 4.76 7.59"}, "notes_on_the_results": {"doubts": ["Atoms near the defect ended up to 2.3 Å from their sites, so the energy includes their moving, and it may be spread over several sites."]}, "run_times": ["r²SCAN+rVV10 relaxation of the film's bulk crystal in VASP (12 atoms): 974 s on 32 vCPUs (AMD EPYC).", "r²SCAN+rVV10, PBEsol, LDA, RPBE, TASK band edges of the film's bulk crystal in VASP (12 atoms): 110 s on 32 vCPUs (AMD EPYC).", "HSE06 band edges of the film's bulk crystal in VASP (12 atoms): 2,856 s on 32 vCPUs (AMD EPYC).", "r²SCAN+rVV10 Berry phases and PBEsol optical permittivity of the film's bulk crystal in VASP (12 atoms): 1,084 s on 32 vCPUs (AMD EPYC).", "r²SCAN+rVV10 relaxation of an electrode's bulk crystal in VASP (8 atoms): 752 s on 16 vCPUs (AMD EPYC).", "r²SCAN+rVV10 relaxation and single points of a molecule in VASP (2 atoms): 117 s on 16 vCPUs (AMD EPYC).", "search for an interface's structure with the learned potential PET-MAD, 2 runs (142 atoms): 795 to 835 s each on 32 vCPUs (AMD EPYC).", "first relaxation of a capacitor with the learned potential PET-MAD, 8 runs (178 to 214 atoms): 18 to 47 s each on 8 vCPUs (AMD EPYC, Intel Xeon).", "r²SCAN+rVV10 relaxation of a capacitor in VASP, with steps from PET-MAD, 12 runs (178 to 215 atoms): 3,230 to 10,682 s each on 32 vCPUs (AMD EPYC, Intel Xeon).", "search for a defect's site with the learned potential PET-MAD (214 atoms): 161 s on 32 vCPUs (AMD EPYC).", "r²SCAN+rVV10 single point of a capacitor in VASP, with Bader charges by critic2, 2 runs (214 to 215 atoms): 2,450 to 2,504 s each on 32 vCPUs (AMD EPYC).", "PBEsol, LDA, RPBE single points of a capacitor in VASP, 2 runs (214 to 215 atoms): 2,385 to 2,857 s each on 32 vCPUs (Intel Xeon).", "PBEsol single point of a capacitor in VASP, 2 runs (214 to 215 atoms): 2,740 to 3,536 s each on 32 vCPUs (AMD EPYC, Intel Xeon).", "r²SCAN+rVV10 single point of a capacitor with spin in VASP, 2 runs (214 to 215 atoms): 3,650 to 5,934 s each on 32 vCPUs (AMD EPYC, Intel Xeon).", "TASK single point of a capacitor in VASP (214 atoms): 1,863 s on 32 vCPUs (AMD EPYC).", "r²SCAN+rVV10 band edges and Berry phase of a crystal that repeats the film's middle in VASP (12 atoms): 80 s on 32 vCPUs (AMD EPYC)."]}